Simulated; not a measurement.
{"series": "Bi clusters on bare α-Al₂O₃(0001)", "what_changes": "the number of atoms", "about": "These values are gathered from the members' own records, and the series may have further members that aren't given here. A pair of members is compared in the methods that have both. The methods disagree on it if two put it in opposite orders, each by more than any stated margin, and it's otherwise too close to tell if one is within that margin. Signs are counted likewise. A percentage is null where the mean size is within the margin. Agreement between methods doesn't show that they're right.", "quantities": [{"quantity": "binding of the last atom, against a lone adatom, in eV", "methods_and_checks": ["Slab DFT in our DFT code, on the lowest flat and heaped clusters that a search with learned potentials and DFT found. Each semilocal method relaxed those, and any hybrid's or VASP's values are single points. A positive binding is a gain. One that breaks or much stretches a bond of the slab counts as reacted, and is used only where no other was found, or where most clusters react. A cluster is heaped if an atom sits on top of others, or stands over 1.2 Å above one and clearly further from the slab, so an upright one counts. Any other is called flat, and can be tilted, puckered or even three-dimensional. Either may be a saddle. This method missed our own marks against measurements. In r²SCAN+rVV10, dimers' binding on metals had a median error of 47% (0.09 eV; always guessing the measured median gives 34%), too strong in 6 of 14, with the right sign in 10 of 11 changes over 0.1 eV. Lone atoms' binding, nearly all on metals, had a median error of 26% (0.53 eV; always guessing the measured median gives 15%), too strong in 21 of 26, with the right sign in 48 of 62 changes over 0.1 eV. Whether the flat cluster of six is the lower gave the observed wetting in 50 of 59 pairs, and wrongly said 'wets' in 9 and 'does not wet' in 0, while guessing that metals alone are wetted gets 50. No nitride, silica or passivated face was among these. The search can miss a form's lowest cluster, and the slab, its mesh or a sheet's cell can be too small. A search of twice the effort from another seed, on 25 random pairs whose surface mostly stays intact, ended over 0.1 eV lower for 8 of 129 structures and as much higher for 1 (by at most 1.2 eV, or 11% of that one's binding against free atoms). It found 6 forms that the first hadn't, and missed 3. With a denser mesh (and a metal one layer thicker) or a wider sheet, the binding per atom of 12 clusters of four against free atoms moved by at most 0.09 eV (2%). Heaped less flat moved by at most 0.11 eV (10% of its mean size), but for one case whose new search missed the lowest heap, by 2.0 eV."], "members": [{"member": "2 atoms", "note": "Its flat form's atoms differ in height by 1.0 Å, so that form isn't a level layer.", "r²SCAN+rVV10": 1.85, "PBEsol": 2.2, "rev-vdW-DF2": 1.97, "HSE06+D3(BJ)": 2.04}, {"member": "3 atoms", "note": "Its flat form's atoms differ in height by 1.2 Å, so that form isn't a level layer.", "r²SCAN+rVV10": 1.79, "PBEsol": 1.97, "rev-vdW-DF2": 1.73}, {"member": "4 atoms", "note": "Its flat form's atoms differ in height by 1.1 Å, so that form isn't a level layer.", "r²SCAN+rVV10": 1.89, "PBEsol": 2.34, "rev-vdW-DF2": 2.0}, {"member": "5 atoms", "note": "Its flat form's atoms differ in height by 1.1 Å, so that form isn't a level layer.", "r²SCAN+rVV10": 1.0, "PBEsol": 1.06, "rev-vdW-DF2": 0.93}, {"member": "6 atoms", "note": "Its flat form's atoms differ in height by 1.2 Å, so that form isn't a level layer.", "r²SCAN+rVV10": 1.65, "PBEsol": 2.04, "rev-vdW-DF2": 1.77}], "agreement": {"margin": 0.05, "all methods": {"on_each_member's_sign": {"agree": 5, "disagree": 0}, "on_each_pair's_order": {"agree": 8, "disagree": 1, "too_close_to_tell": 1}}, "PBEsol against r²SCAN+rVV10": {"on_each_member's_sign": {"agree": 5, "disagree": 0}, "on_each_pair's_order": {"agree": 8, "disagree": 1, "too_close_to_tell": 1}, "mean_difference": 0.286, "mean_absolute_difference_as_percent_of_the_mean_size": 17.5, "mean_absolute_difference_in_changes_between_members_as_percent_of_their_mean_size": 50.0}, "rev-vdW-DF2 against r²SCAN+rVV10": {"on_each_member's_sign": {"agree": 5, "disagree": 0}, "on_each_pair's_order": {"agree": 8, "disagree": 0, "too_close_to_tell": 2}, "mean_difference": 0.044, "mean_absolute_difference_as_percent_of_the_mean_size": 5.9, "mean_absolute_difference_in_changes_between_members_as_percent_of_their_mean_size": 28.3}}}, {"quantity": "heaped less flat, for the whole cluster (positive if flat is lower), in eV", "methods_and_checks": ["Slab DFT in our DFT code, on the lowest flat and heaped clusters that a search with learned potentials and DFT found. Each semilocal method relaxed those, and any hybrid's or VASP's values are single points. A positive binding is a gain. One that breaks or much stretches a bond of the slab counts as reacted, and is used only where no other was found, or where most clusters react. A cluster is heaped if an atom sits on top of others, or stands over 1.2 Å above one and clearly further from the slab, so an upright one counts. Any other is called flat, and can be tilted, puckered or even three-dimensional. Either may be a saddle. This method missed our own marks against measurements. In r²SCAN+rVV10, dimers' binding on metals had a median error of 47% (0.09 eV; always guessing the measured median gives 34%), too strong in 6 of 14, with the right sign in 10 of 11 changes over 0.1 eV. Lone atoms' binding, nearly all on metals, had a median error of 26% (0.53 eV; always guessing the measured median gives 15%), too strong in 21 of 26, with the right sign in 48 of 62 changes over 0.1 eV. Whether the flat cluster of six is the lower gave the observed wetting in 50 of 59 pairs, and wrongly said 'wets' in 9 and 'does not wet' in 0, while guessing that metals alone are wetted gets 50. No nitride, silica or passivated face was among these. The search can miss a form's lowest cluster, and the slab, its mesh or a sheet's cell can be too small. A search of twice the effort from another seed, on 25 random pairs whose surface mostly stays intact, ended over 0.1 eV lower for 8 of 129 structures and as much higher for 1 (by at most 1.2 eV, or 11% of that one's binding against free atoms). It found 6 forms that the first hadn't, and missed 3. With a denser mesh (and a metal one layer thicker) or a wider sheet, the binding per atom of 12 clusters of four against free atoms moved by at most 0.09 eV (2%). Heaped less flat moved by at most 0.11 eV (10% of its mean size), but for one case whose new search missed the lowest heap, by 2.0 eV."], "members": [{"member": "3 atoms", "note": "Its flat form's atoms differ in height by 1.2 Å, so that form isn't a level layer.", "r²SCAN+rVV10": 0.89, "PBEsol": 0.87, "rev-vdW-DF2": 0.85}, {"member": "4 atoms", "note": "Its flat form's atoms differ in height by 1.1 Å, so that form isn't a level layer.", "r²SCAN+rVV10": -0.49, "PBEsol": -0.67, "rev-vdW-DF2": -0.49, "HSE06+D3(BJ)": -0.33}, {"member": "5 atoms", "note": "Its flat form's atoms differ in height by 1.1 Å, so that form isn't a level layer.", "r²SCAN+rVV10": -0.04, "PBEsol": -0.24, "rev-vdW-DF2": -0.04}, {"member": "6 atoms", "note": "Its flat form's atoms differ in height by 1.2 Å, so that form isn't a level layer.", "r²SCAN+rVV10": -0.58, "PBEsol": -0.76, "rev-vdW-DF2": -0.47, "HSE06+D3(BJ)": -0.52}], "agreement": {"margin": 0.05, "all methods": {"on_each_member's_sign": {"agree": 3, "disagree": 0, "too_close_to_tell": 1}, "on_each_pair's_order": {"agree": 5, "disagree": 0, "too_close_to_tell": 1}}, "PBEsol against r²SCAN+rVV10": {"on_each_member's_sign": {"agree": 3, "disagree": 0, "too_close_to_tell": 1}, "on_each_pair's_order": {"agree": 6, "disagree": 0}, "mean_difference": -0.145, "mean_absolute_difference_as_percent_of_the_mean_size": 29.0, "mean_absolute_difference_in_changes_between_members_as_percent_of_their_mean_size": 11.1}, "rev-vdW-DF2 against r²SCAN+rVV10": {"on_each_member's_sign": {"agree": 3, "disagree": 0, "too_close_to_tell": 1}, "on_each_pair's_order": {"agree": 5, "disagree": 0, "too_close_to_tell": 1}, "mean_difference": 0.0175, "mean_absolute_difference_as_percent_of_the_mean_size": 7.5, "mean_absolute_difference_in_changes_between_members_as_percent_of_their_mean_size": 9.3}, "HSE06+D3(BJ) against r²SCAN+rVV10": {"on_each_member's_sign": {"agree": 2, "disagree": 0}, "on_each_pair's_order": {"agree": 1, "disagree": 0}, "mean_difference": 0.11, "mean_absolute_difference_as_percent_of_the_mean_size": 20.6, "mean_absolute_difference_in_changes_between_members_as_percent_of_their_mean_size": 111.1}}}]}